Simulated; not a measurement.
{"formula": "Na2TcH9", "space_group": "P-62m", "property": "band gap", "method": {"name": "HSE06, without phonons or spin–orbit coupling, but for the values that name the coupling", "program": "dft", "known_error": "In our tests on crystals other than halides to which it gave 4 to 6 eV, HSE06 missed 14 measured band gaps by 0.4 eV on average, nearly always too narrow, and 28 edges of absorption by as much, either way."}, "structure": {"cell": {"a": 8.637, "c": 5.068}, "sites": [["Na", "3f", 0.3992, 0, 0], ["Na", "3g", 0.7341, 0, 0.5], ["Tc", "1a", 0, 0, 0], ["Tc", "2d", "1/3", "2/3", 0.5], ["H", "3f", 0.8092, 0, 0], ["H", "6i", 0.1386, 0, 0.2319], ["H", "6k", 0.1394, 0.4805, 0.5], ["H", "12l", 0.2007, 0.673, 0.2626]], "relaxed_in": "r²SCAN", "starting_structure": "a guess, made by putting other elements into another crystal's structure, and relaxing or resizing it with learned potentials"}, "values": {"band_gap_eV": 5.61, "gap_type": "direct", "valence_top_at": "H", "conduction_bottom_at": "H", "least_direct_gap_eV": 5.61, "band_gap_with_spin_orbit_eV": 5.61}, "ground_state": {"method": "r²SCAN", "program": "dft", "energy_above_hull_meV_per_atom": 0, "band_gap_eV": 4.9, "magnetic_order": "none"}, "notes_on_the_results": {"notes": ["Spin–orbit coupling doesn't change the gap in r²SCAN on this structure, and so is taken not to change HSE06's."]}, "run_times": {"this_property": ["HSE06 single point with band energies (36 atoms, 36 k-points, bands at 2 k-points): 39 s on 16 vCPUs (Intel Xeon).", "r²SCAN+SOC single point with band energies (36 atoms, 45 k-points, with a search for the band edges over many further k-points): 42 s on 16 vCPUs (Intel Xeon).", "Together these used 22 vCPU-minutes.", "Of these, the runs added for a study of the band edges with spin–orbit coupling (methods run: r²SCAN+SOC) used 11 vCPU-minutes.", "A calculation may also rest on runs that weren't added for it."]}}